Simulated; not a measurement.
{"series": "Defects between the sites in SiGe ordered as zinc blende, at the charge -1", "what_changes": "the guest", "about": "These values are gathered from the members' own records, and the series may have further members that aren't given here. A pair of members is compared in the methods that have both. The methods disagree on it if two put it in opposite orders, each by more than any stated margin, and it's otherwise too close to tell if one is within that margin. Signs are counted likewise. A percentage is null where the mean size is within the margin. Agreement between methods doesn't show that they're right.", "quantities": [{"quantity": "the relaxation volume with the Fermi level tied to the valence band's edge, in Å³", "methods_and_checks": ["Plane-wave PAW DFT, from supercells' stresses, with each method on its own lattice. Against measurements, and as a share of their mean size, HSE06 missed the volumes of 12 dopants in Si, Ge, GaAs and diamond by 20% on average, the pressure shifts of 16 levels in Si, Ge, GaAs and InP by 19%, and the traceless dipoles of 6 defects in Si and diamond by 26%, with every clear sign right. Most of those levels' shifts are largely the band's own. No other host was checked, and so no oxide or nitride."], "members": [{"member": "an interstitial B", "HSE06": 2.2, "DD-r²SCAN": 3.1, "r²SCAN": 3.0}, {"member": "an interstitial C", "HSE06": 8.3, "DD-r²SCAN": 8.8, "r²SCAN": 8.7}, {"member": "an interstitial F", "HSE06": 6.1, "DD-r²SCAN": 6.3, "r²SCAN": 6.4}, {"member": "an interstitial H", "HSE06": 1.4, "DD-r²SCAN": 1.7, "r²SCAN": 1.6}], "agreement": {"margin": 0.7, "all methods": {"on_each_member's_sign": {"agree": 4, "disagree": 0}, "on_each_pair's_order": {"agree": 6, "disagree": 0}}, "DD-r²SCAN against HSE06": {"on_each_member's_sign": {"agree": 4, "disagree": 0}, "on_each_pair's_order": {"agree": 6, "disagree": 0}, "mean_difference": 0.475, "mean_absolute_difference_as_percent_of_the_mean_size": 10.6, "mean_absolute_difference_in_changes_between_members_as_percent_of_their_mean_size": 9.3}, "r²SCAN against HSE06": {"on_each_member's_sign": {"agree": 4, "disagree": 0}, "on_each_pair's_order": {"agree": 6, "disagree": 0}, "mean_difference": 0.425, "mean_absolute_difference_as_percent_of_the_mean_size": 9.4, "mean_absolute_difference_in_changes_between_members_as_percent_of_their_mean_size": 7.7}}}]}